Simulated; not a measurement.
{"formula": "Ti5Rh6Pd", "space_group": "Immm", "property": "plasma frequency and Fermi velocity", "method": {"name": "r²SCAN", "program": "Our DFT code and BoltzTraP2 26.3.1", "known_error": "In our tests on 28 metals, its plasma frequencies missed the measured ones by 13% in the median and were mostly too high, most of all in the magnets Fe and FeSn, at 1.7 and 2.6 times the measured."}, "notes": ["BoltzTraP2 interpolated the bands from 1319 irreducible k-points. The sums over the Fermi surface are at 300 K, without spin–orbit coupling. The plasma frequency is Drude's, unscreened. All electrons are taken to have one mean free path λ, which isn't calculated. Correlations that make electrons heavier are left out."], "values": {"plasma_frequency_eV": 2.67, "rms_fermi_velocity_1e5_m_per_s": 2.41, "resistivity_times_mean_free_path_1e-16_ohm_m2": 18.8, "lowest_plasma_frequency_eV": 2.36, "highest_plasma_frequency_eV": 3.11, "resistivity_times_mean_free_path_along_best_axis_1e-16_ohm_m2": 12.9, "resistivity_times_mean_free_path_along_worst_axis_1e-16_ohm_m2": 24.4}, "structure": {"cell": {"a": 4.188, "b": 6.752, "c": 12.403}, "sites": [["Ti", "2a", 0, 0, 0], ["Ti", "4i", 0, 0, 0.3581], ["Ti", "4j", 0.5, 0, 0.1813], ["Rh", "4h", 0, 0.2838, 0.5], ["Rh", "8l", 0, 0.2266, 0.1709], ["Pd", "2d", 0.5, 0, 0.5]], "relaxed_in": "r²SCAN", "starting_structure": "a guess, made by putting other elements into another crystal's structure, and relaxing or resizing it with learned potentials"}, "ground_state": {"method": "r²SCAN", "program": "our DFT code", "energy_above_hull_meV_per_atom": 12, "magnetic_order": "none"}, "repeats": [{"of": "a sum over the Fermi surface", "report": ["Fermi surface at 300 K, on the structure that our DFT code relaxed, by BoltzTraP2 on VASP's bands in r²SCAN without spin–orbit coupling.", "The plasma frequency is 3.11 eV along b, 2.46 along c and 2.36 along a, with a root mean square of 2.67. The root-mean-square velocity is 2.41 × 10⁵ m/s. On its own k-mesh and at 300 K, this sum has 0.68 states per eV and atom at the Fermi level.", "With one mean free path for all electrons, the resistivity times that path is 12.9 × 10⁻¹⁶ Ω m² along b, 24.2 along a and 24.4 along c, with a harmonic mean of 18.8.", "Each run chooses its own uniform k-mesh, which here has 9,216 points, so part of any difference from another run may be the mesh's."], "run_times": {"this_calculation": ["BoltzTraP2, band interpolation and Boltzmann transport, 4 runs (12 atoms, 7 bands): from 3 s (93 irreducible k-points) to 10 s (1,319 irreducible k-points) on 4 vCPUs, summing to 20 s."]}}], "notes_on_the_results": {"notes": ["The plasma frequency is 3.11 eV along b, 2.46 along c and 2.36 along a, with a root mean square of 2.67. On their own k-mesh, these sums have 0.68 states per eV and atom at the Fermi level.", "The resistivity times λ is 12.9 × 10⁻¹⁶ Ω m² along b, 24.2 along a and 24.4 along c, with a harmonic mean of 18.8."]}, "run_times": {"this_property": ["Our DFT code, r²SCAN single point with band energies, 8 runs (12 atoms, 240 k-points): from 12 s (bands at 93 k-points) to 26 s (bands at 320 k-points) on 16 vCPUs (AMD EPYC), summing to 2.7 min.", "BoltzTraP2, band interpolation and Boltzmann transport, 4 runs (12 atoms, 7 bands): from 3 s (93 irreducible k-points) to 10 s (1,319 irreducible k-points) on 4 vCPUs (AMD EPYC), summing to 21 s.", "Together these used 44 vCPU-minutes."]}}